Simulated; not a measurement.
{"reaction": "Al(CH3CH(CH3)O)(CH3)2 + PH3 → Al(CH3CH(CH3)O)(CH3)(PH2) + CH4", "what": "Protolysis in the gas: the PH2 of PH3 takes the place of CH3 on Al, and that leaves with its H.", "abbreviations": {"CH3CH(CH3)O": "isopropoxide"}, "about": "One reaction of two uncharged molecules in the gas. The first is a precursor for atomic layer or chemical vapour deposition, a fragment of one or the product of its earlier exchanges, and the other a co-reactant, etchant, by-product or radical that it may meet. Such reactions run where doses overlap, and are only analogues of those on a surface. The reaction was listed by rule, so the same pair may react faster in another way, and its molecules may never have been made. Each is taken as a monomer, though some, such as BH3 and many of Al's, dimerise. Formulas show which atoms are joined, and no multiple bonds.", "method": {"program": "PySCF 2.15.1, in Gaussian basis sets with density fitting. Elements beyond Kr have scalar-relativistic core potentials, and lighter ones no relativity.", "search": "The learned potential OrbMol-v2 searched each molecule's shapes, conformers and spins. It sought the path from random guesses with the bonds half made, and by drawing the free molecules together, and followed each saddle down on both sides. Isomers of one complex are taken to interconvert freely.", "structures": "The lowest few forms of each molecule and the lowest path's saddles were relaxed in ωB97X-D3(BJ), in def2-TZVP with def2-SVP on C and H. So were that path's intermediates, and the reactants' complex and the deepest one where the potential binds them by over 34 kJ/mol, in one whole spin. That functional also gave the harmonic vibrations (by finite differences), the dipoles, the Mayer bond orders and the Hirshfeld charges, whose free atoms are spherical, spin-restricted Hartree–Fock ones.", "energies": "Single points on those structures in def2-TZVPD, with no counterpoise correction. ωB97M-V is the main method, and each molecule has the spin that is lowest in it. Open shells are unrestricted, and so is a singlet saddle, pair's complex or molecule with a partly filled d shell, where ωB97X-D3(BJ) finds that lower. Those states were tested for stability only in that functional, from which the others start. The d⁰ molecules of Cr, Ru and Os were tested too, unless a doubt says otherwise, but are taken as open shells only where all four functionals prefer that by 8 kJ/mol or more, since exact exchange favours it. Other singlet molecules are restricted and untested. r²SCAN has no exact exchange, and usually puts barriers too low. Spin–orbit coupling is left out, but for the levels of free O, OH and halogen atoms, which are from separate first-order PBE0 runs in our DFT code.", "CCSD(T)": "On restricted Hartree–Fock orbitals with a frozen core, in def2-TZVPP, plus MP2's change on going to def2-QZVPP. It isn't extrapolated to a complete basis. Transition metals' outer s and p shells, and the d shells of Ga to Br and In to I, are correlated in these valence bases with no counterpoise correction, which overbinds their saddles and complexes (by up to 26 kJ/mol, or 39%, in a few tests in MP2).", "thermal_terms": "Ideal gases at 1 bar, of rigid rotors with unscaled harmonic vibrations, each in one conformer. The entropy of modes under about 100 cm⁻¹ is damped by Grimme's formula. All the methods share these terms.", "rates": "Transition-state theory from the free reactants over each saddle, with Eckart's tunnelling. That is in series with their meeting, as hard spheres 5 Å across, and with the products' parting, by detailed balance with such a meeting (or for a single product, with its falling apart at kT/h). They're forward rates, in the limit of high pressure, with any complex in a steady state. An error of 10 kJ/mol changes one eightfold at 300 °C. The shared entropies' error can be tenfold too, and isn't in the spread."}, "known_errors": ["Against measurements on small molecules, ωB97M-V missed three of our five marks. Its reaction enthalpies are off by 7 kJ/mol on average (8%) in 27 cases with no transition metal, which passed, and by 20 (24%) in 14 with one, which missed. Its 16 rates of abstraction are off threefold on average, which passed. Its 12 other rates are off twentyfold, and their changes between like cases by 106%, which missed. The worst are its only two of transition metals: Ti(NMe2)4 with NH3 is ten million times too slow, for no known reason, and Fe(CO)4 with H2, which changes spin, 20,000 times too fast. Its 20 activation energies are off by 7 kJ/mol (42%), which missed. In that order CCSD(T), which lacks that Ti case, is off by 6%, 16%, elevenfold, eightfold and 21%. Four more cases have no calculated rate. Nearly all the rates are of silanes and germanes, and none is of Mo, W, Ru, Rh or Ir, nor of an exchange between centres, a silylation, an addition to an oxo or a transfer of O.", "In 47 random cases with a rate, most of them small, a separate search from other random starts gave one over ten times higher in 1 (2%), by 300,000 times, and over ten times lower in 2.", "DFT refines only the potential's lowest saddle for a stage, unless that fails. "], "molecules": {"Al(CH3CH(CH3)O)(CH3)2": {"spin": "singlet", "reacting_bonds": ["Al–C 1.95 Å, order 1.08"], "charges_e": ["Al +0.61"], "dipole_D": 0.99, "symmetry_number": 1}, "PH3": {"spin": "singlet", "reacting_bonds": ["H–P 1.42 Å, order 0.98"], "dipole_D": 0.72, "symmetry_number": 3}, "Al(CH3CH(CH3)O)(CH3)(PH2)": {"spin": "singlet", "reacting_bonds": ["Al–P 2.32 Å, order 1.07"], "charges_e": ["Al +0.54"], "dipole_D": 0.73, "symmetry_number": 1}, "CH4": {"spin": "singlet", "reacting_bonds": ["H–C 1.10 Å, order 1.00"], "dipole_D": 0.0, "symmetry_number": 12}}, "reaction_enthalpy_at_298_K_kJ_mol": {"ωB97M-V": -44.2, "PW6B95-D3(BJ)": -51.7, "PBE0-D3(BJ)": -53.9, "r²SCAN-D4": -52.0, "CCSD(T)": -48.6, "range": "9.7 kJ/mol, 19% of their mean size", "signs": "agree"}, "of_which_zero_point_kJ_mol": 7.1, "reaction_entropy_at_298_K_J_mol_K": -21.5, "ωB97M-V_reaction_free_energy_at_1_bar_kJ_mol": {"100 °C": -36.3, "200 °C": -34.4, "300 °C": -32.4, "400 °C": -30.4}, "paths": [{"whole_spin": "singlet", "tries": 208, "path": "The lowest found. A lower one may exist.", "stages": [{"saddle_between": "the reactants' complex and the products' complex, by descents on the potential, whose saddle is like this one", "imaginary_mode_cm-1": "1307i", "enthalpy_over_the_free_reactants_at_298_K_kJ_mol": {"ωB97M-V": 108.4, "PW6B95-D3(BJ)": 93.3, "PBE0-D3(BJ)": 77.9, "r²SCAN-D4": 72.4, "CCSD(T)": 108.4, "range": "36.0 kJ/mol, 39% of their mean size", "signs": "agree"}, "of_which_zero_point_kJ_mol": 2.5, "entropy_at_298_K_J_mol_K": -174.5, "parting": ["Al–C 2.08 Å, order 0.70", "H–P 1.77 Å, order 0.45"], "forming": ["Al–P 2.50 Å, order 0.54", "H–C 1.53 Å, order 0.29"], "other_bonds_between_the_two": ["Al–H 1.72 Å, order 0.24"], "charge_on_the_first_reactants_atoms_e": 0.0, "structure_Å": "Al 0.00 0.00 0.00; C 1.65 0.95 -0.37; H 1.81 1.08 -1.45; H 1.65 1.95 0.09; H 2.53 0.40 0.03; C -0.52 0.12 2.01; H -1.51 -0.10 2.43; H 0.09 -0.79 2.18; H -0.06 0.95 2.56; C -2.21 -2.04 -2.12; H -2.80 -2.52 -1.32; H -2.54 -0.99 -2.21; H -2.43 -2.55 -3.07; C -0.72 -2.10 -1.79; H -0.42 -3.17 -1.74; C 0.12 -1.42 -2.86; H 1.19 -1.47 -2.61; H -0.02 -1.89 -3.85; H -0.16 -0.35 -2.95; O -0.48 -1.55 -0.52; P -1.83 1.58 -0.63; H -3.08 1.17 -0.11; H -1.72 2.79 0.09; H -1.22 0.85 0.86"}], "lowest_complexes_found": [{"what": "the reactants' complex", "enthalpy_over_the_free_reactants_at_298_K_kJ_mol": {"ωB97M-V": -32.7, "PW6B95-D3(BJ)": -37.0, "PBE0-D3(BJ)": -42.3, "r²SCAN-D4": -40.1, "range": "9.6 kJ/mol, 25% of their mean size", "signs": "agree"}, "entropy_at_298_K_J_mol_K": -152.5, "parting": ["Al–C 1.96 Å, order 1.08", "H–P 1.41 Å, order 0.97"], "forming": ["Al–P 2.58 Å, order 0.39", "H–C 3.83 Å, order 0.00"], "charge_on_the_first_reactants_atoms_e": -0.26}]}], "rates": {"°C": [100, 200, 300, 400], "log10_rate_constant_cm3_per_molecule_and_s": {"ωB97M-V": [-30.1, -26.9, -24.7, -23.1], "PW6B95-D3(BJ)": [-28.0, -25.2, -23.3, -21.9], "PBE0-D3(BJ)": [-25.8, -23.5, -21.9, -20.7], "r²SCAN-D4": [-25.1, -22.9, -21.4, -20.3], "CCSD(T)": [-30.1, -26.9, -24.7, -23.1], "range": [5.0, 4.0, 3.3, 2.8]}, "ωB97M-V_log10_chance_per_collision": [-20.7, -17.6, -15.4, -13.8], "ωB97M-V_limited_at_300_°C_by": "a saddle", "ωB97M-V_tunnelling_factor_at_the_highest_saddle": [3.8, 2.1, 1.6, 1.4]}, "run_times": ["search over shapes, conformers and spins, with the learned potential OrbMol-v2, 4 runs (4 to 20 atoms): 9 to 70 s each on 4 vCPUs (AMD EPYC, Intel Xeon).", "ωB97X-D3(BJ) relaxations and vibrations, and single points in four functionals, in PySCF, 2 runs (19 to 20 atoms): 726 to 1,552 s each on 8 vCPUs (AMD EPYC, Intel Xeon).", "ωB97X-D3(BJ) relaxations and vibrations, and single points in four functionals, in PySCF, 2 runs (4 to 5 atoms): 15 to 21 s each on 4 vCPUs (AMD EPYC).", "search for a reaction's path, with the learned potential OrbMol-v2, 2 runs (24 atoms): 485 to 592 s each on 16 vCPUs (Intel Xeon).", "ωB97X-D3(BJ) saddle search and vibrations, and single points in four functionals, in PySCF (24 atoms): 2,316 s on 8 vCPUs (AMD EPYC).", "ωB97X-D3(BJ) relaxation of a complex, its vibrations, and single points in four functionals, in PySCF (24 atoms): 2,760 s on 8 vCPUs (AMD EPYC).", "CCSD(T) in a triple-zeta basis, and MP2 in that and a quadruple-zeta one, in PySCF (24 atoms): 6,297 s on 32 vCPUs (AMD EPYC).", "CCSD(T) in a triple-zeta basis, and MP2 in that and a quadruple-zeta one, in PySCF, 2 runs (19 to 20 atoms): 2,099 to 3,384 s each on 16 vCPUs (AMD EPYC, Intel Xeon).", "CCSD(T) in a triple-zeta basis, and MP2 in that and a quadruple-zeta one, in PySCF, 2 runs (4 to 5 atoms): 7 s each on 4 vCPUs (AMD EPYC)."]}